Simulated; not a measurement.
{"property": "binding of a point defect to a dislocation", "host": "Ru", "host_structure": "hcp", "dislocation": "prismatic ⟨a⟩ edge dislocation", "burgers_vector": "1/3⟨11-20⟩, 2.69 Å long", "line": "[0001]", "glide_plane": "{1-100}", "defect": "Zr in place of Ru", "series": ["Substitutes for Ru, and its vacancy, at the prismatic ⟨a⟩ edge dislocation in Ru, by defect", "Zr in place of Ru at the dislocations of Ru, by dislocation", "Substitutional Zr at the prismatic ⟨a⟩ edge dislocation in hcp elements, by host"], "definition": "The defect's energy in the perfect crystal less that at its best place found at the core, each over the same cell without it, so that a positive value means attraction. The defect is defined by the atoms added and removed, and may take any shape.", "cell": "A periodic cell of 648 atoms, 8.5 Å long along the line, has two straight dislocations of opposite sign. Each lies 21 Å from the nearest other, and the cell was strained to cancel its mean normal stresses across the line, which leaves shear stresses of up to 0.3 GPa. Like dislocations repeat every 37 Å on a glide plane, which makes a split or spread core narrower than a lone one. One dislocation takes the defect.", "method": "Plane-wave PAW DFT in our DFT code, at 0 K, with no vibrations or spin–orbit coupling. Every run has a cutoff of 330 eV (the middle of its fade, and below the program's default for many elements), with our DFT code's larger frozen core for Ru, and Gaussian smearing of 0.25 eV. PBEsol relaxed the structures, at its own lattice. The values in r²SCAN and RPBE are single points on those, scaled to each one's own volume. Each supercell's energy follows our DFT code's search for lower electronic states, magnetic ones included. The reference is a perfect supercell of 256 atoms with the same length along the line. Forces are under 0.02 eV/Å, with the atoms over 11 Å across the line from the defect held, on a 1×1×2 k-mesh that is shifted by a quarter step. Half-shifted meshes of 2×2×7 and 3×3×7 in the two cells, run from the same moments with no new search, change PBEsol's binding by -0.10 eV, which is added to each method's value. They also decide between places within 0.08 eV.", "search": "At the core the learned potential PET-MAD made 47 relaxations, from unlike sites and from random leaps. DFT relaxed 5 structures: the lowest of those and some sites picked for their strain or bonding. The perfect crystal was searched likewise, with 1 in DFT.", "known_errors": "This kind of calculation narrowly missed its check against measurements. r²SCAN gave 9 of 13 bindings within a factor of 1.5 (median error 18%), while H in Al, N in Fe, O in Ta and Ag in Al were 36 to 70% too weak. Differences between like cases had 13 of 16 signs right, but a median error of 53%, where 50% was allowed. That covers only the hosts Al, Fe, Ni, Cu, Ag, Ta and W. In a test with embedded-atom potentials, this cell bound a vacancy 27% more strongly in Mg and 57% more strongly in Zr than a cell over twice as wide. In 5 DFT repeats, a line at least half as long again changed the binding by 0.015 eV (3%) on average. In 11 random cases, a search twice as wide and from another seed changed none by over 0.03 eV (3%). On nine bindings in Al, Cu, Mo and W, eight of them in smaller cells, r²SCAN in VASP differed by 0.012 eV (2%) on average, and by at most 0.035 eV (9%). On 27 in Al, Nb and Ta it differed by 0.029 eV (4%) on average, and most for Fe, whose moments differed too: by 0.12 eV (14%) in Ta, and by 0.23 eV in Nb, where our DFT code found no binding. In 58 tests of r²SCAN, PBEsol and RPBE on small cells, these settings gave forces within 0.5% of those at 600 eV with the default cores.", "binding_energy_eV": {"PBEsol": 2.4, "r²SCAN": 2.4, "RPBE": 2.21}, "agreement": "All find attraction. They span 0.19 eV, or 8% of their mean size.", "by_place": {"about": "PBEsol's binding at each unlike place that it relaxed, on the relaxations' mesh, plus the finer meshes' change of the best place's binding. So the other rows can be 0.1 eV off.", "columns": ["x from the core's middle (Å)", "y", "the clean site's volume (% over the crystal's)", "nearest atoms", "binding (eV)"], "rows": [[-0.9, 1.4, 21.2, "14 Ru at 2.70–3.33 Å", 2.4], [2.0, 1.4, 13.3, "14 Ru at 2.70–3.35 Å", 2.05], [0.5, 2.0, 11.1, "9 Ru at 2.51–2.95 Å", 1.55], [16.1, 0.2, 0.0, "12 Ru at 2.69–2.76 Å", 0.0, "between the dislocations"], [0.5, -3.7, -5.0, "12 Ru at 2.62–2.72 Å", -0.62]]}, "structures_in_PBEsol": {"about": "Of the main states. Atoms are given in Å from the guest, with z along the line, and at the core y normal to {1-100}. The crystal's nearest neighbours are 2.66 Å apart. A Löwdin charge depends on its basis, and suits only a comparison of the two places.", "clean_core": {"atoms_unlike_the_crystal's_by_common_neighbour_analysis_in_4.25_ang_of_line": {"bcc": 1, "other": 9}}, "at_the_core": {"ang_from_the_core's_middle": 1.7, "side": "away from the extra half-plane (stretched)", "clean_site's_Voronoi_volume_percent_over_the_crystal's": 21.2, "nearest_atoms": "14 Ru at 2.70–3.33 Å", "ang_off_its_site": 0.24, "host_atoms_that_moved_over_0.3_bonds": 0, "Lowdin_charge_e": 0.17, "moment_added_to_the_cell_muB": 0.0, "atoms": ["Zr 0.00 0.00 0.00", "Ru 0.10 -2.70 0.00", "Ru -1.69 2.11 0.00", "Ru 1.79 2.05 0.00", "Ru -1.83 0.59 -2.16", "Ru -1.83 0.58 2.16", "Ru 1.90 0.53 2.16", "Ru 1.90 0.53 -2.16", "Ru -1.10 -1.80 -2.18", "Ru -1.10 -1.80 2.18", "Ru 1.32 -1.76 -2.15", "Ru 1.32 -1.76 2.15", "Ru -3.30 -0.14 0.00", "Ru 0.06 2.59 -2.08", "Ru 0.06 2.59 2.08", "Ru 3.45 -0.19 0.00", "Ru -2.40 -2.57 0.00", "Ru 2.60 -2.62 0.00"]}, "in_the_perfect_crystal": {"nearest_atoms": "12 Ru at 2.69–2.75 Å", "ang_off_its_site": 0.0, "host_atoms_that_moved_over_0.3_bonds": 0, "Lowdin_charge_e": 0.03, "moment_added_to_the_cell_muB": 0.0, "atoms": ["Zr 0.00 0.00 0.00", "Ru -1.37 -0.79 -2.17", "Ru -1.37 -0.79 2.18", "Ru 1.39 -0.79 -2.17", "Ru 0.01 1.60 -2.17", "Ru 0.01 1.60 2.18", "Ru 1.39 -0.79 2.18", "Ru 1.37 -2.38 0.00", "Ru -1.38 2.38 0.00", "Ru -1.37 -2.39 0.00", "Ru -2.75 0.01 0.00", "Ru 1.38 2.38 0.00", "Ru 2.75 0.01 0.00", "Ru -2.68 1.55 -2.12", "Ru 0.01 -3.10 -2.12", "Ru -2.68 1.55 2.12", "Ru 0.01 -3.10 2.12", "Ru 2.69 1.55 -2.12", "Ru 2.69 1.55 2.12"]}}, "run_times": ["PBEsol relaxation of the host alone in the dipole's cell, with a search for lower electronic states, in our DFT code (648 atoms): 195 s on one H200.", "a search of a defect's sites and shapes, with the learned potential PET-MAD, 2 runs (256 to 648 atoms): 167 to 174 s each on 16 vCPUs (AMD EPYC, Intel Xeon).", "PBEsol relaxation of the defect in the dipole's cell, with a search for lower electronic states, in our DFT code, 5 runs (648 atoms): 145 to 160 s each on one H200.", "PBEsol single point of the host alone in the dipole's cell, on a finer mesh, in our DFT code (648 atoms): 81 s on one H200.", "PBEsol single point of the defect in the dipole's cell, on a finer mesh, in our DFT code (648 atoms): 88 s on one H200.", "r²SCAN single point of the defect in the dipole's cell, with a search for lower electronic states, in our DFT code (648 atoms): 267 s on one H200.", "r²SCAN single point of the host alone in the dipole's cell, with a search for lower electronic states, in our DFT code (648 atoms): 259 s on one H200.", "RPBE single point of the defect in the dipole's cell, with a search for lower electronic states, in our DFT code (648 atoms): 148 s on one H200.", "RPBE single point of the host alone in the dipole's cell, with a search for lower electronic states, in our DFT code (648 atoms): 136 s on one H200.", "PBEsol relaxation of the host alone in the perfect supercell, with a search for lower electronic states, in our DFT code (256 atoms): 602 s on 16 vCPUs (AMD EPYC).", "PBEsol relaxation of the defect in the perfect supercell, with a search for lower electronic states, in our DFT code (256 atoms): 676 s on 16 vCPUs (AMD EPYC).", "PBEsol single point of the host alone in the perfect supercell, on a finer mesh, in our DFT code (256 atoms): 25 s on one H200.", "PBEsol single point of the defect in the perfect supercell, on a finer mesh, in our DFT code (256 atoms): 27 s on one H200.", "r²SCAN single point of the defect in the perfect supercell, with a search for lower electronic states, in our DFT code (256 atoms): 893 s on 16 vCPUs (AMD EPYC).", "r²SCAN single point of the host alone in the perfect supercell, with a search for lower electronic states, in our DFT code (256 atoms): 907 s on 16 vCPUs (AMD EPYC).", "RPBE single point of the defect in the perfect supercell, with a search for lower electronic states, in our DFT code (256 atoms): 560 s on 16 vCPUs (AMD EPYC).", "RPBE single point of the host alone in the perfect supercell, with a search for lower electronic states, in our DFT code (256 atoms): 582 s on 16 vCPUs (AMD EPYC)."]}